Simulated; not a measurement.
{"material": "F-43m AlAs(110) on P2₁/m ZrS₃(001)", "family": "junctions of semiconductors and insulators", "design": {"substrate": "ZrS3", "film": "AlAs", "fit": 1}, "method": "One abrupt interface between two stoichiometric slabs in vacuum, at 0 K, with the film strained to the substrate. Indices are on the axes of each space group's standard setting. Each crystal was relaxed beforehand in r²SCAN+rVV10 in VASP. The learned potential PET-MAD ranked its faces and endings, and with D3 chose the arrangement, and but for magnetic metals and some other magnets set the film's thinning and inner displacements and each slab's far face, which DFT holds as they are. r²SCAN+rVV10 in our DFT code (PAW, 480 eV, dipole correction) relaxed up to 6 Å on each side of the interface, and the same atoms of each slab alone, for up to three pairs of endings. The values are those of the pair with the highest work of separation less the cost of its two cuts, which is the potential's less what the bare slabs gain in DFT. Band edges are those of the unstrained bulk crystals in HSE06, plus any spin–orbit shift from r²SCAN in VASP, lined up by the atoms' potentials in each slab's middle, and followed to the interface along any field there.", "check_against_measurements": {"summary": "The valence offsets were compared with published measurements on 103 pairs, whatever face was measured, and the conduction offsets on 40, many of them derived from measured gaps. They were 0.91 and 0.93 eV off (root mean square). Half of the valence offsets were within 0.38 eV, but 19 missed by over 1 eV, and the worst by 3.9 eV. Sorted afterwards, those with a face that is said to be made neutral by a partly filled plane, or with a warning of a field, did no better than predicting no change, and those with a gap of over 6 eV were about 1.2 eV off. The work and the dipole are unchecked. About a fifth of the library was added after this comparison: most of its magnets, ordered alloys and semimetals, every crystal of over 24 atoms, and those with Pr, Nd or a noble gas.", "properties": {"valence offset": {"bar": "missed, with a mean error in a change of 0.92 eV, against a bar of 0.35 and 1.76 for predicting no change", "least_change_taken_as_resolved": "0.95 eV"}, "conduction offset": {"bar": "missed, with a mean error in a change of 0.70 eV, against a bar of 0.35 and 1.42 for predicting no change", "least_change_taken_as_resolved": "0.95 eV"}}}, "known_limit": "Our DFT code often warns that a k-mesh, which is shifted off Γ, lacks the crystal's symmetry. For 107 bulk crystals with that warning, the HSE06 gaps were within 0.1 eV of VASP's. Its effect on the slabs is untested.", "warnings": ["Nothing tests how far the two crystals would react in time, or whether this interface could be grown. Other faces, endings or oxygen contents can give very different values."], "caution": "Some of these results are doubtful; see the notes after them.", "substrate": {"formula": "ZrS3", "space_group": "P2_1/m", "lattice_lengths_A": [5.143, 3.637, 9.022], "face": "(001)", "cells_in_the_ending": 1, "outer_planes_before_relaxing": "S₂, Zr at 1.6 Å, S at 2.5 Å", "on_the_relaxed_bare_face": "each element's outermost atom lies at a depth of 0.0 Å for S and 1.6 Å for Zr", "hse06_gap_eV": 1.97, "r2scan_rvv10_gap_without_spin_orbit_coupling_eV": 1.43, "spin_orbit_coupling_included": true, "bare_ionisation_energy_eV": 6.61, "bare_electron_affinity_eV": 4.64}, "film": {"formula": "AlAs", "space_group": "F-43m", "lattice_lengths_A": [5.667, 5.667, 5.667], "face": "(110)", "cells_in_the_ending": 1, "outer_planes_before_relaxing": "AlAs, AlAs at 2.0 Å", "on_the_relaxed_bare_face": "each element's outermost atom lies at a depth of 0.0 Å for As and 0.6 Å for Al", "note": "The lattice lengths are the unstrained crystal's, and the bare levels the strained film's.", "hse06_gap_eV": 1.98, "r2scan_rvv10_gap_without_spin_orbit_coupling_eV": 1.76, "spin_orbit_coupling_included": true, "bare_ionisation_energy_eV": 5.96, "bare_electron_affinity_eV": 3.98}, "fit": "3 cells of AlAs(110) on 4 of ZrS₃(001), with [1-1-2] along [010], in 74.8 Å² and 150 atoms; the film is strained by +4.8% and +4.8% in the plane and −2.3% along its normal", "values": {"valence_offset_eV": 0.18, "conduction_offset_eV": 0.19, "work_of_separation_J_per_m2": 0.32, "shortest_distance_across_A": 2.25, "interface_dipole_eV": -0.47, "alignment": "staggered (type II), with the lower conduction edge in ZrS₃ and the higher valence edge in AlAs"}, "standard_errors": {}, "definitions": {"valence_offset_eV": "The film's valence edge less the substrate's.", "conduction_offset_eV": "The film's conduction edge less the substrate's.", "work_of_separation_J_per_m2": "The energy to part the interface into two relaxed slabs, with the film still strained.", "shortest_distance_across_A": "The shortest distance between an atom of the substrate and one of the film.", "interface_dipole_eV": "How far joining raises the film's levels against the substrate's, from where a common vacuum level puts them."}, "search": ["the learned potential PET-MAD, with D3's dispersion, relaxed 32 placings, and has a work of separation of 0.34 J/m² for this one", "ZrS₃ ends, before relaxing and in one cell of its face, in S₂, Zr at 1.6 Å, S at 2.5 Å", "AlAs ends, before relaxing and in one cell of its face, in AlAs, AlAs at 2.0 Å"], "other_endings": [], "bonding": "shortest distance across 2.25 Å (Al–S, the film's atom first); contacts within 1.17 times their covalent radii and 0.7 Å of both atoms' shortest: Al–S 4.0 per nm² at 2.25–2.40 Å, As–S 2.7 per nm² at 2.29 Å", "structure": {"cell_A": [[7.273, 0.0, 0.0], [0.0, 10.286, 0.0], [0.0, 0.0, 56.0]], "symbols": "S S Zr S S Zr S S S S Zr S S Zr S S S S Zr S S Zr S S S S Zr S S Zr S S S S Zr S S Zr S S S S Zr S S Zr S S S S Zr S S Zr S S S S Zr S S Zr S S S S Zr S S Zr S S S S Zr S S Zr S S S S Zr S S Zr S S S S Zr S S Zr S S Al As Al As Al As Al As Al As Al As Al As Al As Al As Al As Al As Al As Al As Al As Al As Al As Al As Al As Al As Al As Al As Al As Al As Al As Al As Al As Al As", "substrate_atoms": 96, "positions_from_the_learned_potential_A": [[0.91, 5.06, 7.19], [0.9, 1.98, 7.19], [2.73, 0.95, 8.76], [2.73, 3.52, 9.67], [0.91, 0.94, 10.63], [0.91, 3.52, 11.54], [2.73, 2.47, 13.1], [2.73, 4.54, 13.12], [0.91, 1.09, 16.14], [0.91, 3.15, 16.16], [2.73, 2.11, 17.72], [2.73, 4.68, 18.61], [0.91, 2.11, 19.59], [0.91, 4.68, 20.48], [2.73, 3.64, 22.04], [2.73, 0.56, 22.06], [0.91, 2.25, 25.08], [0.91, 4.31, 25.1], [2.73, 3.27, 26.66], [2.75, 0.69, 27.66], [0.92, 3.27, 28.56], [0.96, 0.57, 29.57], [2.3, 4.79, 31.27], [2.92, 1.89, 31.08], [0.91, 10.2, 7.19], [0.9, 7.12, 7.19], [2.73, 6.09, 8.76], [2.73, 8.66, 9.67], [0.91, 6.08, 10.63], [0.91, 8.66, 11.54], [2.73, 7.62, 13.1], [2.73, 9.68, 13.12], [0.91, 6.23, 16.14], [0.91, 8.29, 16.16], [2.73, 7.25, 17.72], [2.73, 9.82, 18.61], [0.91, 7.25, 19.59], [0.91, 9.82, 20.48], [2.73, 8.78, 22.04], [2.73, 5.7, 22.06], [0.91, 7.39, 25.08], [0.91, 9.46, 25.1], [2.73, 8.42, 26.66], [2.65, 5.85, 27.62], [0.92, 8.41, 28.48], [0.82, 5.94, 29.5], [2.9, 9.41, 30.81], [2.76, 7.24, 30.86], [4.55, 5.06, 7.19], [4.54, 1.98, 7.19], [6.36, 0.95, 8.76], [6.36, 3.52, 9.67], [4.54, 0.94, 10.63], [4.55, 3.52, 11.54], [6.36, 2.47, 13.1], [6.36, 4.54, 13.12], [4.55, 1.09, 16.14], [4.55, 3.15, 16.16], [6.36, 2.11, 17.72], [6.36, 4.68, 18.61], [4.55, 2.11, 19.59], [4.55, 4.68, 20.48], [6.36, 3.64, 22.04], [6.36, 0.56, 22.06], [4.55, 2.25, 25.08], [4.55, 4.31, 25.1], [6.36, 3.27, 26.66], [6.44, 0.7, 27.63], [4.53, 3.28, 28.54], [4.65, 0.61, 29.48], [6.1, 4.66, 30.93], [6.47, 1.83, 30.97], [4.55, 10.2, 7.19], [4.54, 7.12, 7.19], [6.36, 6.09, 8.76], [6.36, 8.66, 9.67], [4.54, 6.08, 10.63], [4.55, 8.66, 11.54], [6.36, 7.62, 13.1], [6.36, 9.68, 13.12], [4.55, 6.23, 16.14], [4.55, 8.29, 16.16], [6.36, 7.25, 17.72], [6.36, 9.82, 18.61], [4.55, 7.25, 19.59], [4.55, 9.82, 20.48], [6.36, 8.78, 22.04], [6.36, 5.7, 22.06], [4.55, 7.39, 25.08], [4.55, 9.46, 25.1], [6.36, 8.42, 26.66], [6.32, 5.85, 27.6], [4.56, 8.41, 28.44], [4.49, 5.95, 29.44], [6.39, 9.49, 30.89], [6.29, 7.31, 30.83], [0.75, 5.85, 48.17], [5.88, 4.8, 48.81], [4.74, 5.6, 46.79], [2.36, 4.72, 46.73], [1.09, 5.61, 44.75], [5.97, 4.74, 44.77], [4.73, 5.61, 42.8], [2.35, 4.73, 42.8], [1.1, 5.61, 40.85], [5.98, 4.73, 40.85], [4.73, 5.61, 38.89], [2.35, 4.73, 38.89], [1.11, 5.63, 36.96], [6.01, 4.74, 36.88], [4.73, 5.68, 34.94], [2.44, 4.7, 35.09], [1.31, 5.64, 33.18], [6.25, 4.63, 33.21], [3.17, 9.28, 48.17], [1.03, 8.22, 48.81], [7.16, 9.03, 46.79], [4.78, 8.14, 46.73], [3.52, 9.04, 44.75], [1.12, 8.17, 44.77], [7.16, 9.04, 42.8], [4.77, 8.16, 42.8], [3.52, 9.04, 40.85], [1.13, 8.16, 40.85], [7.16, 9.04, 38.89], [4.77, 8.16, 38.89], [3.51, 9.0, 36.91], [1.13, 8.15, 37.01], [7.09, 8.99, 35.09], [4.72, 8.19, 34.88], [3.16, 9.14, 33.15], [1.04, 8.05, 33.31], [5.6, 2.42, 48.17], [3.46, 1.37, 48.81], [2.31, 2.18, 46.79], [7.21, 1.29, 46.73], [5.94, 2.19, 44.75], [3.54, 1.31, 44.77], [2.31, 2.18, 42.8], [7.19, 1.3, 42.8], [5.95, 2.18, 40.85], [3.56, 1.3, 40.85], [2.31, 2.18, 38.89], [7.19, 1.3, 38.89], [5.94, 2.19, 36.94], [3.57, 1.27, 36.92], [2.25, 2.24, 35.07], [7.21, 1.23, 35.02], [5.95, 2.14, 33.15], [3.57, 1.33, 33.21]], "relaxed_positions_A": [[0.91, 5.06, 7.19], [0.9, 1.98, 7.19], [2.73, 0.95, 8.76], [2.73, 3.52, 9.67], [0.91, 0.94, 10.63], [0.91, 3.52, 11.54], [2.73, 2.47, 13.1], [2.73, 4.54, 13.12], [0.91, 1.09, 16.14], [0.91, 3.15, 16.16], [2.73, 2.11, 17.72], [2.73, 4.68, 18.61], [0.91, 2.11, 19.59], [0.91, 4.68, 20.48], [2.73, 3.64, 22.04], [2.73, 0.56, 22.06], [0.91, 2.25, 25.08], [0.91, 4.31, 25.1], [2.73, 3.27, 26.66], [2.76, 0.69, 27.65], [0.92, 3.26, 28.55], [0.96, 0.58, 29.56], [2.28, 4.79, 31.27], [2.93, 1.9, 31.06], [0.91, 10.2, 7.19], [0.9, 7.12, 7.19], [2.73, 6.09, 8.76], [2.73, 8.66, 9.67], [0.91, 6.08, 10.63], [0.91, 8.66, 11.54], [2.73, 7.62, 13.1], [2.73, 9.68, 13.12], [0.91, 6.23, 16.14], [0.91, 8.29, 16.16], [2.73, 7.25, 17.72], [2.73, 9.82, 18.61], [0.91, 7.25, 19.59], [0.91, 9.82, 20.48], [2.73, 8.78, 22.04], [2.73, 5.7, 22.06], [0.91, 7.39, 25.08], [0.91, 9.46, 25.1], [2.73, 8.42, 26.66], [2.65, 5.85, 27.61], [0.91, 8.42, 28.49], [0.8, 5.94, 29.5], [2.87, 9.42, 30.78], [2.71, 7.26, 30.83], [4.55, 5.06, 7.19], [4.54, 1.98, 7.19], [6.36, 0.95, 8.76], [6.36, 3.52, 9.67], [4.54, 0.94, 10.63], [4.55, 3.52, 11.54], [6.36, 2.47, 13.1], [6.36, 4.54, 13.12], [4.55, 1.09, 16.14], [4.55, 3.15, 16.16], [6.36, 2.11, 17.72], [6.36, 4.68, 18.61], [4.55, 2.11, 19.59], [4.55, 4.68, 20.48], [6.36, 3.64, 22.04], [6.36, 0.56, 22.06], [4.55, 2.25, 25.08], [4.55, 4.31, 25.1], [6.36, 3.27, 26.66], [6.44, 0.7, 27.62], [4.53, 3.28, 28.54], [4.66, 0.61, 29.5], [6.1, 4.63, 30.9], [6.48, 1.82, 30.96], [4.55, 10.2, 7.19], [4.54, 7.12, 7.19], [6.36, 6.09, 8.76], [6.36, 8.66, 9.67], [4.54, 6.08, 10.63], [4.55, 8.66, 11.54], [6.36, 7.62, 13.1], [6.36, 9.68, 13.12], [4.55, 6.23, 16.14], [4.55, 8.29, 16.16], [6.36, 7.25, 17.72], [6.36, 9.82, 18.61], [4.55, 7.25, 19.59], [4.55, 9.82, 20.48], [6.36, 8.78, 22.04], [6.36, 5.7, 22.06], [4.55, 7.39, 25.08], [4.55, 9.46, 25.1], [6.36, 8.42, 26.66], [6.3, 5.85, 27.59], [4.56, 8.41, 28.45], [4.47, 5.95, 29.47], [6.41, 9.51, 30.9], [6.3, 7.29, 30.83], [0.75, 5.86, 48.18], [5.88, 4.8, 48.82], [4.74, 5.61, 46.79], [2.36, 4.72, 46.73], [1.09, 5.62, 44.76], [5.96, 4.75, 44.77], [4.73, 5.61, 42.81], [2.34, 4.73, 42.81], [1.1, 5.61, 40.85], [5.98, 4.73, 40.85], [4.73, 5.61, 38.89], [2.34, 4.73, 38.89], [1.11, 5.64, 36.96], [6.0, 4.75, 36.88], [4.73, 5.69, 34.92], [2.43, 4.72, 35.08], [1.31, 5.7, 33.16], [6.26, 4.64, 33.18], [3.17, 9.29, 48.18], [1.03, 8.23, 48.82], [7.16, 9.04, 46.79], [4.78, 8.15, 46.73], [3.51, 9.05, 44.76], [1.11, 8.17, 44.77], [7.16, 9.04, 42.81], [4.77, 8.16, 42.81], [3.52, 9.04, 40.85], [1.13, 8.16, 40.85], [7.16, 9.04, 38.89], [4.77, 8.16, 38.89], [3.51, 9.01, 36.91], [1.13, 8.15, 37.02], [7.1, 8.98, 35.1], [4.72, 8.2, 34.87], [3.13, 9.13, 33.15], [0.99, 8.1, 33.27], [5.59, 2.43, 48.18], [3.45, 1.37, 48.82], [2.31, 2.18, 46.79], [7.21, 1.29, 46.73], [5.94, 2.19, 44.76], [3.54, 1.32, 44.77], [2.31, 2.19, 42.81], [7.19, 1.3, 42.81], [5.94, 2.19, 40.85], [3.56, 1.3, 40.85], [2.31, 2.19, 38.89], [7.19, 1.3, 38.89], [5.94, 2.2, 36.93], [3.56, 1.28, 36.91], [2.24, 2.25, 35.04], [7.21, 1.23, 35.03], [5.97, 2.13, 33.13], [3.57, 1.32, 33.18]], "largest_force_eV_per_A": 0.014}, "notes_on_the_results": {"warnings": ["The crystals have begun to react or mix, and the values include that. These atoms have lost at least half of their shortest bonds to their own crystal, and are bonded to the other: 1 S of ZrS₃ (from S to As)."]}, "run_times": ["structure search with the learned potential PET-MAD and D3 (150 atoms): 179 s on 16 vCPUs (AMD EPYC).", "r²SCAN+rVV10 potentials and edges of a bulk crystal in our DFT code, 2 runs (2 to 8 atoms): 4 to 8 s each on 16 vCPUs (AMD EPYC).", "HSE06 band edges of a bulk crystal in our DFT code, 2 runs (2 to 8 atoms): 6 to 9 s each on 16 vCPUs (AMD EPYC).", "r²SCAN+rVV10 relaxation of a slab in our DFT code, 3 runs (54 to 150 atoms): 36 to 248 s each on 16 vCPUs (AMD EPYC, Intel Xeon).", "r²SCAN+rVV10 single point of a slab in our DFT code, 3 runs (54 to 150 atoms): 26 to 209 s each on 16 vCPUs (AMD EPYC, Intel Xeon)."]}